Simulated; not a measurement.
{"property": "wetting of a surface by a metal: the energies of its first pseudomorphic layers", "metal": "Rh", "substrate": "Hf(0001)", "series": ["Whole layers on Hf(0001), by the metal", "Whole layers of Rh, by the substrate"], "slab": "The slab was cut from the bulk crystal, and its lowest 2 atoms are held. Its cell has 8 atoms.", "method": "Plane-wave PAW DFT, with a dipole correction, a 15×15 k-mesh and 0.15 eV of Gaussian smearing, from which the energies are extrapolated to none. r²SCAN+rVV10 (cutoff 450 eV) chose the structures. PBEsol (420 eV), rev-vdW-DF2 (420 eV) and RPBE (420 eV) relaxed those again wherever they give a value, with no wider search. Each of these has its own lattice constant, with r²SCAN+rVV10's c/a. In the DFT code each final energy had a search for lower electronic states with collinear spins, which doesn't try every magnetic order. There is no spin–orbit, zero-point or thermal term, and no vibrations were calculated. The free atom is in each method's lowest state, which needn't be the real atom's.", "search": "Each layer has one atom in the face's smallest cell. It was relaxed from each deep hollow of the best stack so far. Each method then relaxed the best again from a shifted start with no symmetry, while the other places may be saddles. The buried layer began as the first, with its atom and the substrate's top one swapped. The face's smallest cell allows nothing with a longer period, such as a slightly denser or looser layer, a dislocation, a ripple, or an alloy or antiferromagnetic order within a layer, any of which could lie lower. The clean face is unreconstructed too, which favours wetting where the real one reconstructs.", "definitions": "A layer's energy is the best stack's with it less the best without it, for each atom, over the unstrained bulk metal. If the first is negative, a whole layer is lower than large islands on this bare surface, so the metal wets it in equilibrium. If it's positive, this pseudomorphic layer alone doesn't wet.", "known_errors": "This method missed our own mark against measurements. In r²SCAN+rVV10 the first layer's sign gave the observed growth in 29 of 35 pairs, and wrongly said 'wets' in 1 and 'does not wet' in 5, while guessing that metals alone are wetted gets 29. Most of the latter misses are cobalt's. Real growth needn't be in equilibrium, and no nitride or carbide was among those pairs. On twelve of their own faces, metals' layers, which should be zero, were within 0.04 eV of it (about 1% of their cohesive energies). The smallest cell can hold a layer that isn't stable. Growing a stack layer by layer can miss a lower one. ", "doubts": ["Some of these results are doubtful; see the notes after them."], "layers'_energies_over_the_bulk_metal_eV": {"layer 1": {"r²SCAN+rVV10": -0.9, "PBEsol": -0.75, "rev-vdW-DF2": -0.83, "RPBE": -1.0}, "layer 2": {"r²SCAN+rVV10": 1.39, "PBEsol": 1.5, "rev-vdW-DF2": 1.4, "RPBE": 1.33}, "layer 3": {"r²SCAN+rVV10": 0.45, "PBEsol": 0.46, "rev-vdW-DF2": 0.41, "RPBE": 0.37}}, "agreement_on_the_sign": {"layer 1": "all 4 methods agree", "layer 2": "all 4 methods agree", "layer 3": "all 4 methods agree"}, "first_layer's_change_of_the_surface_energy_J_per_m2": {"r²SCAN+rVV10": -1.64, "PBEsol": -1.38, "rev-vdW-DF2": -1.51, "RPBE": -1.76}, "first_layer's_binding_against_free_atoms_eV": {"r²SCAN+rVV10": 6.69, "PBEsol": 7.42, "rev-vdW-DF2": 6.94, "RPBE": 5.98}, "first_layer_buried_under_the_substrate's_top_layer_over_lying_on_it_eV": {"r²SCAN+rVV10": -0.08, "PBEsol": -0.13, "rev-vdW-DF2": -0.1, "RPBE": 0.03}, "free_atom's_unpaired_electrons": {"r²SCAN+rVV10": 3.0, "PBEsol": 3.0, "rev-vdW-DF2": 3.0, "RPBE": 3.0}, "bulk_metal_cohesive_energy_eV": {"r²SCAN+rVV10": 5.79, "PBEsol": 6.68, "rev-vdW-DF2": 6.11, "RPBE": 4.99}, "in_r²SCAN+rVV10": {"surface_cell_ang": [[3.186, 0.0], [1.593, 2.759]], "bulk_metal": "fcc, with a = 3.788 Å", "principal_strains_of_the_layers_percent": {"against its own fcc (111)": [18.9, 18.9]}, "clean_slab": {"work_function_eV": 4.35}, "with 1 layer": {"neighbours_beneath_from_the_first_layer_up": ["3 Hf at 2.54 Å"], "top_layer's_other_places_over_this_one_eV": {"3 Hf at 2.55 Å, and straight above Hf at a depth of 4.37 Å": 0.12}, "Hirshfeld_moments_from_the_first_layer_up_muB": [0.0], "top_layer's_d_band_centre_within_-10_to_8_eV_of_the_Fermi_level_eV": -1.53, "work_function_eV": 4.24, "atoms_ang": ["Hf 0.000 0.000 2.000", "Hf 3.186 1.840 4.513", "Hf 0.000 0.000 7.078", "Hf 3.186 1.840 9.570", "Hf 0.000 0.000 12.104", "Hf 3.186 1.840 14.602", "Hf 0.000 0.000 17.120", "Hf 3.186 1.840 19.721", "Rh 6.372 3.679 21.477"]}, "with 2 layers": {"neighbours_beneath_from_the_first_layer_up": ["3 Hf at 2.64 Å", "3 Rh at 2.63 Å, and straight above Hf at a depth of 3.78 Å"], "top_layer's_other_places_over_this_one_eV": {"3 Rh at 2.68 Å, and straight above Hf at a depth of 6.38 Å": 0.28}, "Hirshfeld_moments_from_the_first_layer_up_muB": [-0.53, -1.48], "top_layer's_d_band_centre_within_-10_to_8_eV_of_the_Fermi_level_eV": -1.47, "work_function_eV": 4.58, "atoms_ang": ["Hf 0.000 0.000 2.000", "Hf 3.186 1.840 4.513", "Hf 0.000 0.000 7.075", "Hf 3.187 1.840 9.572", "Hf 0.002 0.001 12.095", "Hf 3.188 1.841 14.600", "Hf 0.002 0.001 17.119", "Hf 3.189 1.841 19.673", "Rh 6.375 3.681 21.572", "Rh 7.968 4.600 23.456"]}, "with 3 layers": {"neighbours_beneath_from_the_first_layer_up": ["3 Hf at 2.61 Å", "3 Rh at 2.67 Å, and straight above Hf at a depth of 3.79 Å", "3 Rh at 2.57 Å, and straight above Rh at a depth of 3.73 Å"], "top_layer's_other_places_over_this_one_eV": {"3 Rh at 2.58 Å, and straight above Hf at a depth of 8.23 Å": 0.14}, "Hirshfeld_moments_from_the_first_layer_up_muB": [-0.14, -1.18, -1.46], "top_layer's_d_band_centre_within_-10_to_8_eV_of_the_Fermi_level_eV": -1.61, "work_function_eV": 4.5, "atoms_ang": ["Hf 0.000 0.000 2.000", "Hf 3.186 1.840 4.513", "Hf -0.002 -0.001 7.076", "Hf 3.183 1.838 9.571", "Hf -0.004 -0.002 12.098", "Hf 3.180 1.837 14.602", "Hf -0.007 -0.004 17.119", "Hf 3.177 1.835 19.677", "Rh 6.362 3.674 21.525", "Rh 7.954 4.593 23.466", "Rh 11.140 6.432 25.257"]}, "with the buried layer": {"top_atoms_ang": ["Hf 3.186 1.840 14.619", "Hf 0.000 0.000 17.113", "Rh 3.186 1.840 19.201", "Hf 4.779 2.759 21.015"]}}, "notes_on_the_results": {"doubts": ["The clean slab is magnetic in r²SCAN+rVV10 and RPBE, which may be an artefact, and the energies there include whatever of that magnetism the metal quenches."]}, "run_times": ["r²SCAN+rVV10 relaxation of a bulk metal in the DFT code, 2 runs (1 to 2 atoms): 9 to 16 s each on 8 vCPUs (AMD EPYC).", "r²SCAN+rVV10 relaxation of a clean slab (8 atoms): 300 s on 16 vCPUs (AMD EPYC).", "r²SCAN+rVV10 relaxation of whole layers, with the search for lower states, in the DFT code, 8 runs (9 to 11 atoms): 291 to 875 s each on 8 vCPUs (AMD EPYC).", "r²SCAN+rVV10 relaxation of whole layers from a shifted start, with no symmetry, in the DFT code, 4 runs (9 to 11 atoms): 151 to 219 s each on 8 vCPUs (AMD EPYC).", "PBEsol relaxation of a bulk metal in the DFT code, 2 runs (1 to 2 atoms): 8 to 10 s each on 8 vCPUs (AMD EPYC).", "PBEsol relaxation of a clean slab (8 atoms): 28 s on 16 vCPUs (AMD EPYC).", "PBEsol relaxation of whole layers, with the search for lower states, in the DFT code, 4 runs (9 to 11 atoms): 100 to 219 s each on 8 vCPUs (AMD EPYC).", "PBEsol relaxation of whole layers from a shifted start, with no symmetry, in the DFT code, 4 runs (9 to 11 atoms): 53 to 124 s each on 8 vCPUs (AMD EPYC).", "rev-vdW-DF2 relaxation of a bulk metal in the DFT code, 2 runs (1 to 2 atoms): 8 to 12 s each on 8 vCPUs (AMD EPYC).", "rev-vdW-DF2 relaxation of a clean slab (8 atoms): 25 s on 16 vCPUs (AMD EPYC).", "rev-vdW-DF2 relaxation of whole layers, with the search for lower states, in the DFT code, 4 runs (9 to 11 atoms): 139 to 240 s each on 8 vCPUs (AMD EPYC).", "rev-vdW-DF2 relaxation of whole layers from a shifted start, with no symmetry, in the DFT code, 4 runs (9 to 11 atoms): 61 to 119 s each on 8 vCPUs (AMD EPYC).", "RPBE relaxation of a bulk metal in the DFT code, 2 runs (1 to 2 atoms): 8 to 22 s each on 8 vCPUs (AMD EPYC).", "RPBE relaxation of a clean slab (8 atoms): 32 s on 16 vCPUs (AMD EPYC).", "RPBE relaxation of whole layers, with the search for lower states, in the DFT code, 4 runs (9 to 11 atoms): 150 to 460 s each on 8 vCPUs (AMD EPYC, Intel Xeon).", "RPBE relaxation of whole layers from a shifted start, with no symmetry, in the DFT code, 4 runs (9 to 11 atoms): 90 to 124 s each on 8 vCPUs (AMD EPYC).", "r²SCAN+rVV10 single point of a clean slab, with the search for lower states, in the DFT code (8 atoms): 186 s on 16 vCPUs (AMD EPYC).", "r²SCAN+rVV10 states of a free atom in the DFT code (1 atoms): 35 s on 8 vCPUs (AMD EPYC).", "PBEsol single point of a clean slab, with the search for lower states, in the DFT code (8 atoms): 90 s on 16 vCPUs (AMD EPYC).", "PBEsol states of a free atom in the DFT code (1 atoms): 15 s on 8 vCPUs (AMD EPYC).", "rev-vdW-DF2 single point of a clean slab, with the search for lower states, in the DFT code (8 atoms): 69 s on 16 vCPUs (AMD EPYC).", "rev-vdW-DF2 states of a free atom in the DFT code (1 atoms): 26 s on 8 vCPUs (AMD EPYC).", "RPBE single point of a clean slab, with the search for lower states, in the DFT code (8 atoms): 120 s on 16 vCPUs (AMD EPYC).", "RPBE states of a free atom in the DFT code (1 atoms): 13 s on 8 vCPUs (AMD EPYC)."]}